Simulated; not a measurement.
{"formula": "Y6MgSi2Se14", "space_group": "P3", "property": "band gap", "method": {"name": "HSE06, without phonons or spin–orbit coupling, but for the values that name the coupling", "program": "dft", "known_error": "In our tests on 150 semiconductors to which it gave 1 to 4 eV, HSE06 missed the measured gap by 0.3 eV on average, and was up to about 1 eV too narrow in ionic ones."}, "notes": ["HSE06's band edges were sought on its k-mesh, at points where the ground state's bands lie at or near their edges, and where its own levels pointed to a narrower gap. So a place that symmetry doesn't fix is usually taken from those bands, and is only rough.", "The change that spin–orbit coupling makes to the gap is from HSE06 made self-consistent with it.", "In our tests on 16 gaps under 4 eV, HSE06 with the coupling was 0.2 eV narrower than measured on average, and it can be 1 eV narrower in an ionic crystal.", "Coordinates of k are in the reciprocal axes of the conventional cell."], "structure": {"cell": {"a": 10.277, "c": 6.047}, "sites": [["Y", "3d", 0.137, 0.3578, 0], ["Y", "3d", 0.3602, 0.2229, 0.5044], ["Mg", "1a", 0, 0, 0.2978], ["Si", "1b", "1/3", "2/3", 0.4116], ["Si", "1c", "2/3", "1/3", 0.919], ["Se", "1b", "1/3", "2/3", 0.7848], ["Se", "1c", "2/3", "1/3", 0.2916], ["Se", "3d", 0.0981, 0.2533, 0.543], ["Se", "3d", 0.1005, 0.5779, 0.2598], ["Se", "3d", 0.2521, 0.1523, 0.0576], ["Se", "3d", 0.5221, 0.1007, 0.7666]], "relaxed_in": "r²SCAN", "starting_structure": "a guess, made by putting other elements into another crystal's structure, and relaxing or resizing it with learned potentials"}, "values": {"band_gap_eV": 2.74, "gap_type": "indirect", "valence_top_at": "near k = (0, 0, 0.05)", "conduction_bottom_at": "K", "least_direct_gap_eV": 2.9, "least_direct_gap_at": "K", "band_gap_with_spin_orbit_eV": 2.59, "least_direct_gap_with_spin_orbit_eV": 2.8}, "ground_state": {"method": "r²SCAN", "program": "dft", "energy_above_hull_meV_per_atom": 20, "band_gap_eV": 2.29, "magnetic_order": "none"}, "run_times": {"this_property": ["HSE06 single point with band energies, 2 runs (23 atoms): 73 s (9 k-points, bands at 5 k-points) and 1.8 min (24 k-points, bands at 3 k-points) on 16 vCPUs (AMD EPYC).", "r²SCAN+SOC single point with band energies (23 atoms, 16 k-points, with a search for the band edges over many further k-points): 31 s on 16 vCPUs (AMD EPYC).", "HSE06+SOC single point with band energies (23 atoms, 9 k-points, bands at 1 k-point): 2.9 min on 32 vCPUs (AMD EPYC).", "Together these used 2.5 vCPU-hours."]}}